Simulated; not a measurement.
{"series": "added HF, on hydroxylated MgO(111), with 13.1 bridging OH per nm²", "what_changes": "the coverage", "about": "These values are gathered from the members' own records, and the series may have further members that aren't given here. A pair of members is compared in the methods that have both. The methods disagree on it if two put it in opposite orders, each by more than any stated margin, and it's otherwise too close to tell if one is within that margin. Signs are counted likewise. A percentage is null where the mean size is within the margin. Agreement between methods doesn't show that they're right.", "quantities": [{"quantity": "the mean energy of HF(g) → HF(surface, split or whole), in eV", "methods_and_checks": ["r²SCAN+rVV10, on the lowest structures that a search on learned potentials and DFT's relaxations found. A mean or a change counts from the starting surface. RPBE, rev-vdW-DF2 and HSE06 are single points on the r²SCAN+rVV10 structures and lattice, and of those only rev-vdW-DF2 has dispersion. The cell keeps the untreated lattice, so a modified layer can be strained. Energies have no zero-point, thermal or spin–orbit terms, and none is a barrier. These values haven't been checked against measurements."], "members": [{"member": "1.1 per nm², or 1/12 for each (1×1) cell of the unreconstructed face", "note": "Back bonds broken in the cell: 3 (3 of them to the starting surface's bridging OH, NHₓ or F). Added atoms that lie beneath a neighbour, other than H on N, O or a halogen: 0. Still whole: 0 of the 1 HF. Formed, and still on the surface: 1 H₂O.", "r²SCAN+rVV10": -1.55, "RPBE": -1.32, "rev-vdW-DF2": -1.48, "HSE06": -1.42}, {"member": "2.2 per nm², or 1/6 for each (1×1) cell of the unreconstructed face", "note": "Back bonds broken in the cell: 6 (6 of them to the starting surface's bridging OH, NHₓ or F). Added atoms that lie beneath a neighbour, other than H on N, O or a halogen: 0. Still whole: 0 of the 2 HF. Formed, and still on the surface: 2 H₂O.", "r²SCAN+rVV10": -1.54, "RPBE": -1.29, "rev-vdW-DF2": -1.46, "HSE06": -1.39}, {"member": "4.4 per nm², or 1/3 for each (1×1) cell of the unreconstructed face", "note": "Back bonds broken in the cell: 12 (12 of them to the starting surface's bridging OH, NHₓ or F). Added atoms that lie beneath a neighbour, other than H on N, O or a halogen: 0. Still whole: 0 of the 4 HF. Formed, and still on the surface: 4 H₂O.", "r²SCAN+rVV10": -1.56, "RPBE": -1.28, "rev-vdW-DF2": -1.48, "HSE06": -1.41}, {"member": "6.6 per nm², or 1/2 for each (1×1) cell of the unreconstructed face", "note": "Back bonds broken in the cell: 18 (18 of them to the starting surface's bridging OH, NHₓ or F). Added atoms that lie beneath a neighbour, other than H on N, O or a halogen: 0. Still whole: 0 of the 6 HF. Formed, and still on the surface: 6 H₂O.", "r²SCAN+rVV10": -1.49, "RPBE": -1.26, "rev-vdW-DF2": -1.43, "HSE06": -1.37}, {"member": "8.7 per nm², or 2/3 for each (1×1) cell of the unreconstructed face", "note": "Back bonds broken in the cell: 24 (24 of them to the starting surface's bridging OH, NHₓ or F). Added atoms that lie beneath a neighbour, other than H on N, O or a halogen: 0. Still whole: 0 of the 8 HF. Formed, and still on the surface: 8 H₂O.", "r²SCAN+rVV10": -1.48, "RPBE": -1.29, "rev-vdW-DF2": -1.43, "HSE06": -1.37}], "agreement": {"margin": 0.03, "all methods": {"on_each_member's_sign": {"agree": 5, "disagree": 0}, "on_each_pair's_order": {"agree": 1, "disagree": 0, "too_close_to_tell": 9}}, "RPBE against r²SCAN+rVV10": {"on_each_member's_sign": {"agree": 5, "disagree": 0}, "on_each_pair's_order": {"agree": 1, "disagree": 0, "too_close_to_tell": 9}, "mean_difference": 0.236, "mean_absolute_difference_as_percent_of_the_mean_size": 15.5, "mean_absolute_difference_in_changes_between_members_as_percent_of_their_mean_size": 90.9}, "rev-vdW-DF2 against r²SCAN+rVV10": {"on_each_member's_sign": {"agree": 5, "disagree": 0}, "on_each_pair's_order": {"agree": 4, "disagree": 0, "too_close_to_tell": 6}, "mean_difference": 0.068, "mean_absolute_difference_as_percent_of_the_mean_size": 4.5, "mean_absolute_difference_in_changes_between_members_as_percent_of_their_mean_size": 36.4}, "HSE06 against r²SCAN+rVV10": {"on_each_member's_sign": {"agree": 5, "disagree": 0}, "on_each_pair's_order": {"agree": 4, "disagree": 0, "too_close_to_tell": 6}, "mean_difference": 0.132, "mean_absolute_difference_as_percent_of_the_mean_size": 8.7, "mean_absolute_difference_in_changes_between_members_as_percent_of_their_mean_size": 50.0}}}, {"quantity": "the rise of the vacuum level over the slab's inside, in eV", "methods_and_checks": ["r²SCAN+rVV10, on the lowest structures that a search on learned potentials and DFT's relaxations found. A mean or a change counts from the starting surface. RPBE, rev-vdW-DF2 and HSE06 are single points on the r²SCAN+rVV10 structures and lattice, and of those only rev-vdW-DF2 has dispersion. The cell keeps the untreated lattice, so a modified layer can be strained. Energies have no zero-point, thermal or spin–orbit terms, and none is a barrier. These values haven't been checked against measurements. A rebuilt layer's shift of levels depends on the structure that its search ended in, which all the methods share. In 76 such layers a second search moved it by a mean 22% (0.24 eV) in r²SCAN+rVV10, and by up to 2 eV, with a change of sign. It moved 78 plain overlayers' shifts by a mean 4%, and seven of those by 0.05 to 0.5 eV."], "members": [{"member": "1.1 per nm², or 1/12 for each (1×1) cell of the unreconstructed face", "r²SCAN+rVV10": 0.46, "RPBE": 0.45, "rev-vdW-DF2": 0.44, "HSE06": 0.48}, {"member": "2.2 per nm², or 1/6 for each (1×1) cell of the unreconstructed face", "r²SCAN+rVV10": 1.27, "RPBE": 1.23, "rev-vdW-DF2": 1.23, "HSE06": 1.32}, {"member": "4.4 per nm², or 1/3 for each (1×1) cell of the unreconstructed face", "r²SCAN+rVV10": 2.48, "RPBE": 2.38, "rev-vdW-DF2": 2.4, "HSE06": 2.56}, {"member": "6.6 per nm², or 1/2 for each (1×1) cell of the unreconstructed face", "r²SCAN+rVV10": 2.1, "RPBE": 2.01, "rev-vdW-DF2": 2.01, "HSE06": 2.2}, {"member": "8.7 per nm², or 2/3 for each (1×1) cell of the unreconstructed face", "r²SCAN+rVV10": 3.33, "RPBE": 3.19, "rev-vdW-DF2": 3.21, "HSE06": 3.46}], "agreement": {"margin": 0.03, "all methods": {"on_each_member's_sign": {"agree": 5, "disagree": 0}, "on_each_pair's_order": {"agree": 10, "disagree": 0}}, "RPBE against r²SCAN+rVV10": {"on_each_member's_sign": {"agree": 5, "disagree": 0}, "on_each_pair's_order": {"agree": 10, "disagree": 0}, "mean_difference": -0.076, "mean_absolute_difference_as_percent_of_the_mean_size": 3.9, "mean_absolute_difference_in_changes_between_members_as_percent_of_their_mean_size": 4.6}, "rev-vdW-DF2 against r²SCAN+rVV10": {"on_each_member's_sign": {"agree": 5, "disagree": 0}, "on_each_pair's_order": {"agree": 10, "disagree": 0}, "mean_difference": -0.07, "mean_absolute_difference_as_percent_of_the_mean_size": 3.6, "mean_absolute_difference_in_changes_between_members_as_percent_of_their_mean_size": 3.6}, "HSE06 against r²SCAN+rVV10": {"on_each_member's_sign": {"agree": 5, "disagree": 0}, "on_each_pair's_order": {"agree": 10, "disagree": 0}, "mean_difference": 0.076, "mean_absolute_difference_as_percent_of_the_mean_size": 3.9, "mean_absolute_difference_in_changes_between_members_as_percent_of_their_mean_size": 3.9}}}, {"quantity": "the energy to take off H₂O(g), in eV", "methods_and_checks": ["r²SCAN+rVV10. Each value is one local removal from the lowest structure that a search found, with ligands from within 5 Å. What stays behind was only relaxed, so a value is an upper bound, and can jump by several eV between members with the atom that was within reach and how well its hole heals. All the methods share those structures, so their agreement doesn't make such a jump a trend in etching. None has been checked against a measurement. RPBE, rev-vdW-DF2 and HSE06 are single points on the r²SCAN+rVV10 structures and lattice, and of those only rev-vdW-DF2 has dispersion. The cell keeps the untreated lattice, so a modified layer can be strained. Energies have no zero-point, thermal or spin–orbit terms, and none is a barrier."], "members": [{"member": "1.1 per nm², or 1/12 for each (1×1) cell of the unreconstructed face", "note": "Bonds cut: none. It had 2 of its 2 ligands already.", "r²SCAN+rVV10": 0.62, "RPBE": 0.28, "rev-vdW-DF2": 0.57, "HSE06": 0.45}, {"member": "2.2 per nm², or 1/6 for each (1×1) cell of the unreconstructed face", "note": "Bonds cut: none. It had 2 of its 2 ligands already.", "r²SCAN+rVV10": 0.65, "RPBE": 0.26, "rev-vdW-DF2": 0.58, "HSE06": 0.46}, {"member": "4.4 per nm², or 1/3 for each (1×1) cell of the unreconstructed face", "note": "Bonds cut: none. It had 2 of its 2 ligands already.", "r²SCAN+rVV10": 0.87, "RPBE": 0.43, "rev-vdW-DF2": 0.81, "HSE06": 0.67}, {"member": "6.6 per nm², or 1/2 for each (1×1) cell of the unreconstructed face", "note": "Bonds cut: none. It had 2 of its 2 ligands already.", "r²SCAN+rVV10": 0.75, "RPBE": 0.37, "rev-vdW-DF2": 0.72, "HSE06": 0.61}, {"member": "8.7 per nm², or 2/3 for each (1×1) cell of the unreconstructed face", "note": "Bonds cut: none. It had 2 of its 2 ligands already.", "r²SCAN+rVV10": 1.0, "RPBE": 0.68, "rev-vdW-DF2": 0.99, "HSE06": 0.84}], "agreement": {"margin": 0.03, "all methods": {"on_each_member's_sign": {"agree": 5, "disagree": 0}, "on_each_pair's_order": {"agree": 9, "disagree": 0, "too_close_to_tell": 1}}, "RPBE against r²SCAN+rVV10": {"on_each_member's_sign": {"agree": 5, "disagree": 0}, "on_each_pair's_order": {"agree": 9, "disagree": 0, "too_close_to_tell": 1}, "mean_difference": -0.374, "mean_absolute_difference_as_percent_of_the_mean_size": 48.1, "mean_absolute_difference_in_changes_between_members_as_percent_of_their_mean_size": 29.6}, "rev-vdW-DF2 against r²SCAN+rVV10": {"on_each_member's_sign": {"agree": 5, "disagree": 0}, "on_each_pair's_order": {"agree": 9, "disagree": 0, "too_close_to_tell": 1}, "mean_difference": -0.044, "mean_absolute_difference_as_percent_of_the_mean_size": 5.7, "mean_absolute_difference_in_changes_between_members_as_percent_of_their_mean_size": 15.3}, "HSE06 against r²SCAN+rVV10": {"on_each_member's_sign": {"agree": 5, "disagree": 0}, "on_each_pair's_order": {"agree": 9, "disagree": 0, "too_close_to_tell": 1}, "mean_difference": -0.172, "mean_absolute_difference_as_percent_of_the_mean_size": 22.1, "mean_absolute_difference_in_changes_between_members_as_percent_of_their_mean_size": 15.3}}}, {"quantity": "the energy to take off MgF₂(g), in eV", "methods_and_checks": ["r²SCAN+rVV10. Each value is one local removal from the lowest structure that a search found, with ligands from within 5 Å. What stays behind was only relaxed, so a value is an upper bound, and can jump by several eV between members with the atom that was within reach and how well its hole heals. All the methods share those structures, so their agreement doesn't make such a jump a trend in etching. None has been checked against a measurement. RPBE, rev-vdW-DF2 and HSE06 are single points on the r²SCAN+rVV10 structures and lattice, and of those only rev-vdW-DF2 has dispersion. The cell keeps the untreated lattice, so a modified layer can be strained. Energies have no zero-point, thermal or spin–orbit terms, and none is a barrier."], "members": [{"member": "2.2 per nm², or 1/6 for each (1×1) cell of the unreconstructed face", "note": "Bonds cut: 6 Mg–F and 6 Mg–O. It had none of its 2 ligands, and took 2 from other atoms.", "r²SCAN+rVV10": 7.06, "RPBE": 5.18, "rev-vdW-DF2": 6.22, "HSE06": 6.38}, {"member": "4.4 per nm², or 1/3 for each (1×1) cell of the unreconstructed face", "note": "Bonds cut: 5 Mg–O and 5 Mg–F. It had 1 of its 2 ligands, and took 1 from other atoms.", "r²SCAN+rVV10": 7.94, "RPBE": 5.55, "rev-vdW-DF2": 6.98, "HSE06": 7.0}, {"member": "6.6 per nm², or 1/2 for each (1×1) cell of the unreconstructed face", "note": "Bonds cut: 4 Mg–O and 4 Mg–F. It had 2 of its 2 ligands already.", "r²SCAN+rVV10": 5.84, "RPBE": 4.6, "rev-vdW-DF2": 5.31, "HSE06": 5.48}, {"member": "8.7 per nm², or 2/3 for each (1×1) cell of the unreconstructed face", "note": "Bonds cut: 4 Mg–O and 4 Mg–F. It had 2 of its 2 ligands already.", "r²SCAN+rVV10": 7.39, "RPBE": 5.35, "rev-vdW-DF2": 6.59, "HSE06": 6.56}], "agreement": {"margin": 0.03, "all methods": {"on_each_member's_sign": {"agree": 4, "disagree": 0}, "on_each_pair's_order": {"agree": 6, "disagree": 0}}, "RPBE against r²SCAN+rVV10": {"on_each_member's_sign": {"agree": 4, "disagree": 0}, "on_each_pair's_order": {"agree": 6, "disagree": 0}, "mean_difference": -1.89, "mean_absolute_difference_as_percent_of_the_mean_size": 26.7, "mean_absolute_difference_in_changes_between_members_as_percent_of_their_mean_size": 54.4}, "rev-vdW-DF2 against r²SCAN+rVV10": {"on_each_member's_sign": {"agree": 4, "disagree": 0}, "on_each_pair's_order": {"agree": 6, "disagree": 0}, "mean_difference": -0.782, "mean_absolute_difference_as_percent_of_the_mean_size": 11.1, "mean_absolute_difference_in_changes_between_members_as_percent_of_their_mean_size": 20.1}, "HSE06 against r²SCAN+rVV10": {"on_each_member's_sign": {"agree": 4, "disagree": 0}, "on_each_pair's_order": {"agree": 6, "disagree": 0}, "mean_difference": -0.702, "mean_absolute_difference_as_percent_of_the_mean_size": 10.0, "mean_absolute_difference_in_changes_between_members_as_percent_of_their_mean_size": 28.5}}}]}